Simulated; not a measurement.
{"series": "Ordered monolayers: R–SH → RS* + ½ H₂; bare Cu(111); 3.64 molecules per nm²", "what_changes": "the tail", "about": "These values are gathered from the members' own records, and the series may have further members that aren't given here. A pair of members is compared in the methods that have both. The methods disagree on it if two put it in opposite orders, each by more than any stated margin, and it's otherwise too close to tell if one is within that margin. Signs are counted likewise. A percentage is null where the mean size is within the margin. Agreement between methods doesn't show that they're right.", "quantities": [{"quantity": "the energy of the equation, per molecule, in eV", "methods_and_checks": ["Plane-wave PAW DFT in VASP 6.6.1, at 0 K with no vibrations. rev-vdW-DF2 relaxed the structures, and r²SCAN+rVV10, optB88-vdW and BEEF-vdW are single points on those. These calculations missed our marks against measured monolayers, as their changes of work function are off by 69 to 87%, mostly too negative, and their energies are unchecked. A second, harder search of 55 random layers found a packing over 0.1 eV lower for 3 of them, by up to 0.3 eV (16%). It moved their changes of work function, which depend strongly on the packing, by about 0.14 eV (12%) on average, and by up to 1.6 eV."], "members": [{"member": "R = ethyl", "rev-vdW-DF2": -1.18, "r²SCAN+rVV10": -1.42, "optB88-vdW": -1.21, "BEEF-vdW": -0.79}, {"member": "R = butyl", "rev-vdW-DF2": -1.39, "r²SCAN+rVV10": -1.63, "optB88-vdW": -1.48, "BEEF-vdW": -0.92}, {"member": "R = 1H,1H,2H,2H-perfluorohexyl", "rev-vdW-DF2": -1.53, "r²SCAN+rVV10": -1.86, "optB88-vdW": -1.79, "BEEF-vdW": -1.27}, {"member": "R = pentafluorophenyl", "rev-vdW-DF2": -1.27, "r²SCAN+rVV10": -1.67, "optB88-vdW": -1.42, "BEEF-vdW": -0.86}, {"member": "R = phenyl", "rev-vdW-DF2": -1.41, "r²SCAN+rVV10": -1.66, "optB88-vdW": -1.51, "BEEF-vdW": -0.96}, {"member": "R = benzyl", "rev-vdW-DF2": -1.56, "r²SCAN+rVV10": -1.82, "optB88-vdW": -1.68, "BEEF-vdW": -1.06}, {"member": "R = octyl", "rev-vdW-DF2": -1.74, "r²SCAN+rVV10": -2.0, "optB88-vdW": -1.98, "BEEF-vdW": -1.15}, {"member": "R = 1H,1H,2H,2H-perfluorodecyl", "rev-vdW-DF2": -1.77, "r²SCAN+rVV10": -2.17, "optB88-vdW": -2.25, "BEEF-vdW": -1.63}, {"member": "R = 11-aminoundecyl", "rev-vdW-DF2": -2.09, "r²SCAN+rVV10": -2.39, "optB88-vdW": -2.46, "BEEF-vdW": -1.35}, {"member": "R = 11-hydroxyundecyl", "rev-vdW-DF2": -2.1, "r²SCAN+rVV10": -2.4, "optB88-vdW": -2.46, "BEEF-vdW": -1.38}, {"member": "R = undec-10-enyl", "rev-vdW-DF2": -1.95, "r²SCAN+rVV10": -2.25, "optB88-vdW": -2.27, "BEEF-vdW": -1.25}, {"member": "R = undecyl", "rev-vdW-DF2": -2.0, "r²SCAN+rVV10": -2.28, "optB88-vdW": -2.34, "BEEF-vdW": -1.3}, {"member": "R = 12,12,12-trifluorododecyl", "rev-vdW-DF2": -2.1, "r²SCAN+rVV10": -2.43, "optB88-vdW": -2.51, "BEEF-vdW": -1.4}, {"member": "R = biphenyl-4-yl", "rev-vdW-DF2": -1.74, "r²SCAN+rVV10": -2.01, "optB88-vdW": -1.98, "BEEF-vdW": -1.19}, {"member": "R = dodecyl", "rev-vdW-DF2": -2.07, "r²SCAN+rVV10": -2.37, "optB88-vdW": -2.45, "BEEF-vdW": -1.34}, {"member": "R = octadecyl", "rev-vdW-DF2": -2.58, "r²SCAN+rVV10": -2.89, "optB88-vdW": -3.18, "BEEF-vdW": -1.71}], "agreement": {"margin": 0.1, "all methods": {"on_each_member's_sign": {"agree": 16, "disagree": 0}, "on_each_pair's_order": {"agree": 82, "disagree": 7, "too_close_to_tell": 31}}, "r²SCAN+rVV10 against rev-vdW-DF2": {"on_each_member's_sign": {"agree": 16, "disagree": 0}, "on_each_pair's_order": {"agree": 100, "disagree": 0, "too_close_to_tell": 20}, "mean_difference": -0.298, "mean_absolute_difference_as_percent_of_the_mean_size": 16.7, "mean_absolute_difference_in_changes_between_members_as_percent_of_their_mean_size": 12.5}, "optB88-vdW against rev-vdW-DF2": {"on_each_member's_sign": {"agree": 16, "disagree": 0}, "on_each_pair's_order": {"agree": 99, "disagree": 0, "too_close_to_tell": 21}, "mean_difference": -0.281, "mean_absolute_difference_as_percent_of_the_mean_size": 15.8, "mean_absolute_difference_in_changes_between_members_as_percent_of_their_mean_size": 41.8}, "BEEF-vdW against rev-vdW-DF2": {"on_each_member's_sign": {"agree": 16, "disagree": 0}, "on_each_pair's_order": {"agree": 82, "disagree": 7, "too_close_to_tell": 31}, "mean_difference": 0.557, "mean_absolute_difference_as_percent_of_the_mean_size": 31.3, "mean_absolute_difference_in_changes_between_members_as_percent_of_their_mean_size": 52.1}}}, {"quantity": "the change of work function, in eV"}]}